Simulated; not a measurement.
{"title": "Diffusion of Br through Ti₅Si₃, as an interstitial", "series": ["Br in silicides, between the sites", "Light impurities in Ti₅Si₃, between the sites"], "method": "Plane-wave PAW DFT in VASP 6.6.1, in a neutral periodic cell of the ideal crystal, of fixed size, with no spin–orbit coupling. The supercells have no spin, though PBEsol tested the guest's main structures for a moment. The learned potentials PET-OMat-S 1.0 and PET-MAD-S 1.6 proposed structures and shaped the optimiser's steps, and give none of the values. r²SCAN relaxed them with quicker settings: a coarse 2×2×2 k-mesh, a smearing of 0.2 eV, a cutoff of 400 eV, and softer PAW datasets, some with fewer semicore shells. Those also gave the guest's force constants, by central differences with the host held still. Its final energies are single points at 500 eV, with the recommended or harder datasets, on a 5×5×4 mesh in the coarse mesh's density (Harris's energy), extrapolated from a smearing of 0.1 eV to none. For those each structure was given any symmetry that it had within 0.1 Å, and stretched to those datasets' lattice, which was relaxed at 800 eV. r²SCAN+rVV10, PBEsol and RPBE gave single points at those structures on the coarse mesh, stretched to each one's own lattice (for r²SCAN+rVV10 only to first order, by the pressure), and take r²SCAN's correction for the mesh and its force constants. Each relaxed its own gases and elements.", "search": "Between them the potentials found 14 forms and tried 72 paths. r²SCAN's runs on those that could matter numbered 17 for single points, 1 for relaxations and 2 for searches for saddles. Each new saddle that converged was followed down to its ends. Twenty random cases were searched again, harder and from another seed but with the same potentials. They gave no path that was over 0.02 eV (1%) lower. The guest may push out a host atom that stays near, but the crystal has no other defect. In a real film, grain boundaries are often much faster than the lattice.", "definitions": "A migration barrier is the highest saddle of the lowest path found on which the guest can travel without end in those directions, over its lowest form. Directions are on the conventional cell's three axes. The diffusivity is a lone interstitial's, from harmonic transition-state theory for each hop found, summed over the crystal's network of them. It counts only the guest's own vibrations, and leaves out the host's, tunnelling, recrossing, expansion, melting and changes of phase. The theory fails where a barrier is under a few kT, and an error of 0.1 eV is 0.75 decades at 400 °C. The activation energy and D₀ are those of the tangent to ln D against 1/kT. The permeability is the interstitials' steady flux times a film's thickness, with 1 bar of each named gas on one side and no guest on the other. It assumes a dilute solution, surfaces in equilibrium with the gases, and that no compound of the guest forms, so under a reactive gas it's only a coefficient, to be scaled down to the guest's real activity. A relaxation volume is the defect's swelling of the crystal at a fixed shape: the rise in the cell's pressure times its volume, over the bulk modulus for an even scaling of the perfect crystal. A free crystal's can differ much where the crystal is anisotropic or its atoms shift under pressure, and a small one even in sign. The strain energy is roughly what the even swelling would release, and hasn't been taken off.", "known_errors": "We found no sound measurement for this sort of guest and host, so these values are unchecked. In tests, a still finer mesh moved barriers by up to 0.04 eV (3%) in eight cases, harder datasets at 600 eV by up to 0.01 eV (1%) in six, and a self-consistent density by as much in five. The fine mesh's own correction can be 0.2 eV (about 10%), so the path that the coarse one chose may not be quite the lowest. The cell's size wasn't tested. Relaxation volumes come from the coarse mesh, and were up to 12% off for five interstitials, and probably about 20% for copper's vacancy, though one doubtful test gave 50%. A hop that seemed to lie well under the highest had only one single point, which can miss its top.", "host": {"name": "Ti₅Si₃", "structure": "Mn₅Si₃ type", "space_group": "P6_3/mcm (193)", "r²SCAN lattice constants, Å": [7.452, 7.452, 5.116], "r²SCAN bulk modulus, under a uniform stretch with no relaxation, GPa": 154, "supercell": "144 sites, about 13 Å or more from their images", "formation energy, eV per atom": {"r²SCAN": -0.81, "r²SCAN+rVV10": -0.82, "PBEsol": -0.83, "RPBE": -0.75}, "r²SCAN mean Bader charges, e": {"Ti": 1.12, "Si": -1.87}}, "traps": "In r²SCAN, the Si vacancy binds this guest by 2.00 eV. In r²SCAN, the Ti vacancy binds this guest by 0.37 eV. Such traps lower the effective diffusivity, but not the steady permeation by interstitials.", "values": {"migration barrier along [0 0 1], eV": {"static": {"r²SCAN": 2.81, "r²SCAN+rVV10": 2.86, "PBEsol": 2.75, "RPBE": 2.52}, "with zero-point energies": {"r²SCAN": 2.8, "r²SCAN+rVV10": 2.86, "PBEsol": 2.74, "RPBE": 2.51}}, "migration barrier in all three dimensions, eV": {"static": {"r²SCAN": 6.72, "r²SCAN+rVV10": 6.79, "PBEsol": 6.51, "RPBE": 6.15}, "with zero-point energies": {"r²SCAN": 6.71, "r²SCAN+rVV10": 6.78, "PBEsol": 6.5, "RPBE": 6.14}}, "agreement": "r²SCAN, r²SCAN+rVV10, PBEsol and RPBE put the lowest static barrier from 2.52 to 2.86 eV, a spread of 12% of r²SCAN's value.", "diffusivity in the fastest direction": {"direction, in r²SCAN at 400 °C": "along [0 0 1]", "log₁₀ D, with D in m²/s": {"100 °C": {"r²SCAN": -44.5, "r²SCAN+rVV10": -45.2, "PBEsol": -43.7, "RPBE": -40.5}, "400 °C": {"r²SCAN": -27.6, "r²SCAN+rVV10": -28.0, "PBEsol": -27.1, "RPBE": -25.4}, "800 °C": {"r²SCAN": -19.8, "r²SCAN+rVV10": -20.0, "PBEsol": -19.5, "RPBE": -18.4}}, "activation energy at 400 °C, eV": {"r²SCAN": 2.81, "r²SCAN+rVV10": 2.86, "PBEsol": 2.75, "RPBE": 2.52}, "log₁₀ D₀ at 400 °C, with D₀ in m²/s": {"r²SCAN": -6.6, "r²SCAN+rVV10": -6.6, "PBEsol": -6.6, "RPBE": -6.6}}, "diffusivity in the slowest direction": {"direction, in r²SCAN at 400 °C": "within the (0 0 1) plane", "log₁₀ D, with D in m²/s": {"100 °C": {"r²SCAN": -95.8, "r²SCAN+rVV10": -96.8, "PBEsol": -92.9, "RPBE": -88.1}, "400 °C": {"r²SCAN": -55.3, "r²SCAN+rVV10": -55.9, "PBEsol": -53.8, "RPBE": -51.1}, "800 °C": {"r²SCAN": -36.6, "r²SCAN+rVV10": -36.9, "PBEsol": -35.6, "RPBE": -33.9}}, "activation energy at 400 °C, eV": {"r²SCAN": 6.72, "r²SCAN+rVV10": 6.79, "PBEsol": 6.51, "RPBE": 6.15}, "log₁₀ D₀ at 400 °C, with D₀ in m²/s": {"r²SCAN": -5.1, "r²SCAN+rVV10": -5.1, "PBEsol": -5.1, "RPBE": -5.1}}, "log₁₀ of the permeability in the fastest direction, in atoms m⁻¹ s⁻¹": {"under Br₂": {"100 °C": {"r²SCAN": -18.9, "r²SCAN+rVV10": -16.5, "PBEsol": -12.7, "RPBE": -22.5}, "400 °C": {"r²SCAN": -3.2, "r²SCAN+rVV10": -1.8, "PBEsol": 0.2, "RPBE": -5.2}, "800 °C": {"r²SCAN": 4.2, "r²SCAN+rVV10": 5.0, "PBEsol": 6.3, "RPBE": 2.9}}, "under HBr and H₂": {"100 °C": {"r²SCAN": -26.6, "r²SCAN+rVV10": -24.1, "PBEsol": -20.3, "RPBE": -29.3}, "400 °C": {"r²SCAN": -7.7, "r²SCAN+rVV10": -6.2, "PBEsol": -4.1, "RPBE": -9.2}, "800 °C": {"r²SCAN": 1.2, "r²SCAN+rVV10": 2.1, "PBEsol": 3.4, "RPBE": 0.3}}}}, "the lowest form, in r²SCAN": {"form": "The guest lies 2.26 Å from the nearest site, which is one of Ti.", "guest's nearest atoms' distances, Å": {"Ti": [2.46, 2.46, 2.46, 2.46, 2.46, 2.46]}, "guest's Bader charge, e": -1.03, "guest's Bader volume, Å³": 19.3, "quanta of the guest's vibrations, meV": [27, 28, 28], "relaxation volume, Å³": 15.4, "strain energy of the fixed cell, eV": 0.05, "atoms around the guest (x y z from it, Å)": "Ti 1.01 1.74 -1.41; Ti -2.01 0.00 -1.41; Ti 1.01 -1.74 -1.41; Ti -1.01 1.74 1.41; Ti 2.01 0.00 1.41; Ti -1.01 -1.74 1.41; Si -1.49 2.58 -1.33; Si 2.98 0.00 -1.33; Si -1.49 -2.58 -1.33; Si 1.49 2.58 1.33; Si -2.98 0.00 1.33; Si 1.49 -2.58 1.33"}, "the highest saddle for travel along [0 0 1], in r²SCAN": {"on a hop in which": "the guest moves 2.56 Å", "form": "The guest lies 1.86 Å from the nearest site, which is one of Ti.", "guest's nearest atoms' distances, Å": {"Ti": [2.31, 2.31, 2.31]}, "guest's Bader charge, e": -0.94, "guest's Bader volume, Å³": 20.8, "quanta of the guest's vibrations across the path, meV": [34, 34], "relaxation volume, Å³": 22.3, "strain energy of the fixed cell, eV": 0.11, "atoms around the guest (x y z from it, Å)": "Ti -1.16 2.00 0.00; Ti 2.31 0.00 0.00; Ti -1.16 -2.00 0.00; Si 1.51 2.62 0.00; Si -3.02 0.00 0.00; Si 1.51 -2.62 0.00; Ti 0.94 1.63 -2.58; Ti -1.88 0.00 -2.58; Ti 0.94 -1.63 -2.58; Ti 0.94 1.63 2.58; Ti -1.88 0.00 2.58; Ti 0.94 -1.63 2.58"}, "the highest saddle for travel in all three dimensions, in r²SCAN": {"on a hop in which": "an atom of Si moves 3.05 Å, the guest moves 2.7 Å and an atom of Ti moves 1.29 Å", "form": "The guest lies 1.05 Å from the nearest site, which is one of Si. Site with no atom of its own within 0.7 Å: Si (1.1 Å from the guest). An atom of Si (2.3 Å from the guest) lies off the sites, or shares one.", "guest's nearest atoms' distances, Å": {"Si": [2.32, 2.64], "Ti": [2.35, 2.43, 2.43, 2.66, 2.66, 2.9]}, "guest's Bader charge, e": -1.07, "guest's Bader volume, Å³": 18.2, "quanta of the guest's vibrations, meV": [23, 27, 31], "relaxation volume, Å³": 25.9, "strain energy of the fixed cell, eV": 0.15, "atoms around the guest (x y z from it, Å)": "Si -1.02 -1.77 1.10; Ti 1.14 1.97 0.55; Ti -2.01 0.98 -0.95; Ti 1.86 -1.25 -0.95; Si 0.35 0.60 -2.55; Ti -1.89 0.85 1.68; Ti 1.68 -1.21 1.68; Ti -1.01 -1.74 -2.09; Si 0.33 0.57 3.08; Si -1.17 3.11 0.43; Si 3.28 0.54 0.43"}, "path": {"about": "These hops can be repeated without end, with any steps between forms that differ by under 0.35 Å, which are taken to have no barrier and aren't listed. Energies here are r²SCAN's with the quicker settings, which can be 0.1 eV or more off, over form A, which is the lowest. A form with no energy wasn't fully relaxed in DFT, and its shape may be a learned potential's.", "forms": {"A": {"energy, eV": 0.0, "form": "The guest lies 2.26 Å from the nearest site, which is one of Ti.", "guest's nearest atoms' distances, Å": {"Ti": [2.46, 2.46, 2.46, 2.46, 2.46, 2.46]}}}, "hops": [{"from": "A", "to": "A", "in which": "the guest moves 2.56 Å", "top, eV": 2.76}]}, "notes_on_the_results": {"doubts": ["At a limiting saddle it's mostly the host's atoms that move, so its prefactor assumes a quantum of 20 meV for them."]}, "run_times": ["a perfect crystal, relaxed in r²SCAN in VASP, 4 runs (2 to 16 atoms): 74 to 978 s each on 32 vCPUs (AMD EPYC, Intel Xeon).", "a perfect crystal, relaxed in PBEsol in VASP, 3 runs (2 to 16 atoms): 35 to 605 s each on 32 vCPUs (AMD EPYC).", "a perfect crystal, relaxed in RPBE in VASP, 3 runs (2 to 16 atoms): 33 to 702 s each on 32 vCPUs (AMD EPYC, Intel Xeon).", "a perfect crystal, relaxed in r²SCAN+rVV10 in VASP, 3 runs (2 to 16 atoms): 77 to 1,237 s each on 32 vCPUs (AMD EPYC).", "a reference gas, relaxed in r²SCAN in VASP, with its vibrations, 3 runs (2 atoms): 171 to 225 s each on 16 vCPUs (AMD EPYC).", "a reference gas, relaxed in PBEsol in VASP, with its vibrations, 3 runs (2 atoms): 78 to 195 s each on 16 vCPUs (AMD EPYC).", "a reference gas, relaxed in RPBE in VASP, with its vibrations, 3 runs (2 atoms): 80 to 177 s each on 16 vCPUs (AMD EPYC).", "a reference gas, relaxed in r²SCAN+rVV10 in VASP, with its vibrations, 3 runs (2 atoms): 389 to 766 s each on 16 vCPUs (AMD EPYC).", "single points in r²SCAN and r²SCAN+rVV10 in VASP, with Bader charges by critic2, and r²SCAN's levels on the fine mesh, 4 runs (144 to 145 atoms): 8,708 to 16,133 s each on 32 vCPUs (AMD EPYC, Intel Xeon).", "a PBEsol single point in VASP, on the coarse mesh, 4 runs (144 to 145 atoms): 1,711 to 2,103 s each on 16 vCPUs (AMD EPYC).", "a RPBE single point in VASP, on the coarse mesh, 4 runs (144 to 145 atoms): 1,624 to 2,545 s each on 16 vCPUs (AMD EPYC, Intel Xeon).", "a search for forms and paths with the learned potential PET-OMat-S 1.0, which only proposes structures (145 atoms): 1,050 s on 8 vCPUs (Intel Xeon).", "a search for forms and paths with the learned potential PET-MAD-S 1.6, which only proposes structures (145 atoms): 1,411 s on 8 vCPUs (Intel Xeon).", "the choice of the next runs, with any further paths from the learned potential PET-OMat-S 1.0, 4 runs: 2 s each on 4 vCPUs (AMD EPYC, Intel Xeon).", "a r²SCAN single point in VASP, to screen a proposed structure, 17 runs (145 atoms): 1,127 to 2,576 s each on 16 vCPUs (AMD EPYC, Intel Xeon).", "a r²SCAN relaxation in VASP, with the guest's force constants (145 atoms): 3,710 s on 32 vCPUs (AMD EPYC).", "a r²SCAN search for a saddle in VASP, with the guest's force constants and a descent to its ends, 2 runs (145 atoms): 9,068 to 23,610 s each on 32 vCPUs (AMD EPYC, Intel Xeon).", "PBEsol single points in VASP, with and without spin, 2 runs (145 atoms): 3,561 to 3,723 s each on 16 vCPUs (AMD EPYC)."]}